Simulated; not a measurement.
{"formula": "YNi3Rh2", "space_group": "Cmmm", "property": "plasma frequency and Fermi velocity", "method": {"name": "r²SCAN", "program": "The DFT code and BoltzTraP2 26.3.1", "known_error": "In our tests on 28 metals, its plasma frequencies missed the measured ones by 13% in the median and were mostly too high, most of all in the magnets Fe and FeSn, at 1.7 and 2.6 times the measured."}, "notes": ["BoltzTraP2 interpolated the bands from 2670 irreducible k-points. The sums over the Fermi surface are at 300 K, without spin–orbit coupling. The plasma frequency is Drude's, unscreened. All electrons are taken to have one mean free path λ, which isn't calculated. Correlations that make electrons heavier are left out."], "structure": {"cell": {"a": 5.193, "b": 8.464, "c": 3.973}, "sites": [["Y", "2a", 0, 0, 0], ["Ni", "2c", 0.5, 0, 0.5], ["Ni", "4i", 0, 0.3437, 0], ["Rh", "4f", 0.25, 0.25, 0.5]], "relaxed_in": "r²SCAN", "starting_structure": "a guess, made by putting other elements into another crystal's structure, and relaxing or resizing it with learned potentials"}, "values": {"plasma_frequency_eV": 4.48, "rms_fermi_velocity_1e5_m_per_s": 3.39, "resistivity_times_mean_free_path_1e-16_ohm_m2": 9.28, "lowest_plasma_frequency_eV": 4.15, "highest_plasma_frequency_eV": 4.66, "resistivity_times_mean_free_path_along_best_axis_1e-16_ohm_m2": 7.95, "resistivity_times_mean_free_path_along_worst_axis_1e-16_ohm_m2": 11.4}, "ground_state": {"method": "r²SCAN", "program": "dft", "energy_above_hull_meV_per_atom": 37, "magnetic_order": "none"}, "notes_on_the_results": {"notes": ["The plasma frequency is 4.66 eV along a, 4.60 along c and 4.15 along b, with a root mean square of 4.48. On their own k-mesh, these sums have 0.97 states per eV and atom at the Fermi level.", "The resistivity times λ is 7.95 × 10⁻¹⁶ Ω m² along c, 9.12 along a and 11.4 along b, with a harmonic mean of 9.28."]}, "run_times": {"this_property": ["r²SCAN single point with band energies, 4 runs (6 atoms, 480 k-points): from 19 s to 26 s (both of those: bands at 320 k-points) on 4 vCPUs (AMD EPYC), summing to 88 s.", "r²SCAN single point with band energies, 7 runs (6 atoms, 480 k-points): from 9 s (bands at 385 k-points) to 12 s (bands at 482 k-points) on 16 vCPUs (AMD EPYC), summing to 69 s.", "BoltzTraP2, band interpolation and Boltzmann transport, 4 runs (6 atoms): from 5 s (6 bands, 150 irreducible k-points) to 49 s (7 bands, 2,670 irreducible k-points) on 4 vCPUs (AMD EPYC), summing to 70 s.", "Together these used 29 vCPU-minutes."]}}